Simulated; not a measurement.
{"series": "Paramagnetic pairs with N on a site of C in diamond, at the charge -1", "what_changes": "its partner (a small v is a vacancy)", "about": "These values are gathered from the members' own records, and the series may have further members that aren't given here. A pair of members is compared in the methods that have both. The methods disagree on it if two put it in opposite orders, each by more than any stated margin, and it's otherwise too close to tell if one is within that margin. Signs are counted likewise. A percentage is null where the mean size is within the margin. Agreement between methods doesn't show that they're right.", "quantities": [{"quantity": "the principal hyperfine coupling of ¹³C, for the shell and along the axis where it's largest in HSE06, in MHz", "methods_and_checks": ["These are calculated by DFT in VASP, in HSE06, a dielectric-dependent PBE0, r²SCAN and PBEsol, all at HSE06's static structure, with no spin–orbit coupling. Even in the hybrids, a small isotropic part can be off by tens of per cent or more for that reason, as each record's tests on radicals show. Each cell has one k-point. For the same spin density a coupling goes as 1/S. Against measured couplings, HSE06's median error in size was 7% for nuclei other than transition-metal guests' own, which passed our check, and 39% for those, which missed it: d³ and d⁵ ions were too small, and the d⁷ and d⁸ ions of Co, Ni and Cu too large."], "members": [{"member": "Al_C, S = 1/2", "HSE06": 319.0, "DD-PBE0": 302.0, "r²SCAN": 354.0, "PBEsol": 248.0}, {"member": "B_C, S = 1/2", "HSE06": 325.0, "DD-PBE0": 307.0, "r²SCAN": 355.0, "PBEsol": 248.0}, {"member": "v_C, S = 1", "HSE06": 193.0, "DD-PBE0": 186.0, "r²SCAN": 206.0, "PBEsol": 166.0}], "agreement": {"margin": 1.0, "all methods": {"on_each_member's_sign": {"agree": 3, "disagree": 0}, "on_each_pair's_order": {"agree": 2, "disagree": 0, "too_close_to_tell": 1}}, "DD-PBE0 against HSE06": {"on_each_member's_sign": {"agree": 3, "disagree": 0}, "on_each_pair's_order": {"agree": 3, "disagree": 0}, "mean_difference": -14.0, "mean_absolute_difference_as_percent_of_the_mean_size": 5.0, "mean_absolute_difference_in_changes_between_members_as_percent_of_their_mean_size": 8.3}, "r²SCAN against HSE06": {"on_each_member's_sign": {"agree": 3, "disagree": 0}, "on_each_pair's_order": {"agree": 2, "disagree": 0, "too_close_to_tell": 1}, "mean_difference": 26.0, "mean_absolute_difference_as_percent_of_the_mean_size": 9.3, "mean_absolute_difference_in_changes_between_members_as_percent_of_their_mean_size": 16.7}, "PBEsol against HSE06": {"on_each_member's_sign": {"agree": 3, "disagree": 0}, "on_each_pair's_order": {"agree": 2, "disagree": 0, "too_close_to_tell": 1}, "mean_difference": -58.3, "mean_absolute_difference_as_percent_of_the_mean_size": 20.9, "mean_absolute_difference_in_changes_between_members_as_percent_of_their_mean_size": 37.9}}}]}